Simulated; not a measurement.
{"property": "how strain changes a point defect's energies", "host": "wurtzite AlN", "formula": "AlN", "defect": "N on a site of Al", "symbol": "N_Al", "method": "Plane-wave PAW DFT, in a supercell of 300 sites with one k-point at Γ, Gaussian smearing of 0.01 eV and no symmetry, at 0 K and without vibrations, dispersion or spin–orbit coupling. Each charge starts from its own lowest site, structure and spin, which a search of many sites, rebonded shapes and random moves had found in r²SCAN and HSE06, without strain. HSE06 relaxed the atoms to 0.005 eV/Å without strain, and to 0.01 at each strain of the series. DD-r²SCAN and r²SCAN each moved the atoms again, without strain. Each method has its own lattice and elastic constants, and its cutoff's middle is 510 eV in HSE06, 570 eV in DD-r²SCAN and 570 eV in r²SCAN. DD-r²SCAN is a dielectric-dependent global hybrid on r²SCAN, whose 23.6% of exact exchange is the inverse of r²SCAN's optical permittivity. G₀W₀ gives only the slope of the host's gap, on r²SCAN's orbitals and lattice and among 6×6×2 k-points, and warned that its gap or screening isn't converged. Each relaxed cell was searched for lower electronic states, with an open shell's net spin held. A strained one starts from the unstrained structure and magnetic order, so another form may come lower under strain. Dipoles come from the stress less the perfect supercell's, averaged over the defect's own symmetry. Charged formation energies have Kumagai and Oba's correction, with r²SCAN's static permittivity and its slope in the strain. Their dipoles take the band edge's own slope, in place of the program's estimated offset.", "known_error": "Against measurements, and as a share of their mean size, HSE06 missed the volumes of 12 dopants in Si, Ge, GaAs and diamond by 20% on average, the pressure shifts of 16 levels in Si, Ge, GaAs and InP by 19%, and the traceless dipoles of 6 defects in Si and diamond by 26%, with every clear sign right. Most of those levels' shifts are largely the band's own. No other host was checked, and so no oxide or nitride.", "definitions": "Strain and stress are positive in tension. The conventional cell's a lies along x and its b in the plane of x and y, and tensors are listed as xx, yy, zz, yz, xz and xy. The elastic dipole is minus the formation energy's slope in the strain, with the atoms' chemical potentials fixed. The relaxation volume is that energy's slope in the pressure, where 1 Å³ is 6.24 meV/GPa. It's the crystal's change of volume at a fixed number of sites. An atom's listed neighbours are only its nearest, and may leave out bonds that are over about a tenth longer. A charged defect's values depend on where its electrons go, and have the Fermi level tied to the valence band's top unless they name the conduction band. Where a strain splits either edge, dipoles and slopes take its mean, while the series takes the highest valence state and the lowest conduction one. Under biaxial strain the crystal is a film on the named plane with a free face, and under uniaxial stress a bar along the named direction with free sides, both by linear elasticity. Slopes are for the printed orientation under each equivalent plane or direction. The series takes at each sign the one that lowers the energy most, as if the defect could turn. Each charge is oriented and turned by itself, so the difference of two charges' printed slopes needn't be a level's. The values hold only for the printed form and its copies under the host's symmetry. Any form on an unlike site or along an unlike bond (basal instead of along c, or the reverse) wasn't strained, though it can lie close in energy and have slopes of the other sign.", "notes": ["By the search it can also take the charge -4, -3, -2, -1 and +3, at which it wasn't strained."], "host_crystal": {"space_group": "P6_3mc", "a_b_c_Å": {"HSE06": [3.105, 3.105, 4.968], "DD-r²SCAN": [3.094, 3.094, 4.951], "r²SCAN": [3.107, 3.107, 4.979]}, "volume_per_atom_Å3": {"HSE06": 10.37, "DD-r²SCAN": 10.26, "r²SCAN": 10.41}, "bulk_modulus_GPa": {"HSE06": 212, "DD-r²SCAN": 220, "r²SCAN": 210}, "elastic_constants_in_HSE06_GPa": {"C11": 406, "C12": 140, "C13": 110, "C33": 381, "C44": 123, "C66": 133}, "band_gap_eV": {"HSE06": 5.62, "DD-r²SCAN": 6.79, "r²SCAN": 4.91}, "gap_under_pressure_meV_per_GPa": {"HSE06": 43.7, "DD-r²SCAN": 43.8, "r²SCAN": 42.1, "G₀W₀": 47.5}, "dipole_to_add_per_unit_charge_for_the_conduction_band_in_HSE06_eV": [12.2, 12.2, 4.4, 0.0, 0.0, 0.0]}, "states": [{"charge": 2, "net_spin_μB": 0, "structure_in_HSE06": {"point_group_within_0.1_Å": "3m", "in_words": "One N has 4 N at 1.54 Å, and lies on a site of Al, which in the perfect crystal has 4 neighbours at a mean 1.89 Å. The host's other largest moves are N by 0.35 Å, N by 0.35 Å, N by 0.35 Å and N by 0.34 Å.", "nearest_atoms_Å": ["N 0.00 0.00 0.00", "N 0.00 0.00 1.54", "N 1.26 -0.73 -0.51", "N -1.26 -0.73 -0.51", "N 0.00 1.46 -0.51"]}, "Bader_charges_and_volumes_in_HSE06": "N +0.14 e and 6.0 Å³; the perfect host's Al +2.48 e and 3.7 Å³; the perfect host's N -2.48 e and 17.0 Å³", "elastic_dipole_eV": {"HSE06": [-20.8, -20.8, -2.4, 0.0, 0.0, 0.0], "DD-r²SCAN": [-21.3, -21.3, -2.4, 0.0, 0.0, 0.0], "r²SCAN": [-19.3, -19.3, -0.7, 0.0, 0.0, 0.0]}, "relaxation_volume_Å3": {"HSE06": -10.5, "DD-r²SCAN": -10.3, "r²SCAN": -9.4}, "relaxation_volume_with_the_Fermi_level_at_the_conduction_band_Å3": {"HSE06": 3.5, "DD-r²SCAN": 3.8, "r²SCAN": 4.1}, "slopes_of_the_formation_energy": {"meV_per_%_of_biaxial_strain": {"(0 0 1)": {"HSE06": 402, "DD-r²SCAN": 412, "r²SCAN": 382}}, "meV_per_%_of_strain_under_uniaxial_stress": {"[1 0 0], [1 1 0], [0 1 0]": {"HSE06": 143, "DD-r²SCAN": 147, "r²SCAN": 136}}}}, {"charge": 1, "net_spin_μB": 1, "structure_in_HSE06": {"point_group_within_0.04_Å": "m", "in_words": "One N has 3 N at 1.44 to 1.45 Å, and lies 0.44 Å from a site of Al, which in the perfect crystal has 4 neighbours at a mean 1.89 Å. The host's other largest moves are N by 0.36 Å, N by 0.35 Å and N by 0.35 Å. The largest moments, in μB, are 0.47 on N.", "nearest_atoms_Å": ["N 0.00 0.00 0.00", "N -0.21 -0.12 1.42", "N 1.02 -0.85 -0.59", "N -0.23 1.30 -0.59"]}, "Bader_charges_and_volumes_in_HSE06": "N +0.07 e and 6.9 Å³", "elastic_dipole_eV": {"HSE06": [-5.3, -12.4, -6.2, 2.9, 5.1, 6.2], "DD-r²SCAN": [-5.0, -12.5, -6.3, 3.0, 5.3, 6.5], "r²SCAN": [-6.0, -12.4, -5.0, 2.8, 4.9, 5.6]}, "relaxation_volume_Å3": {"HSE06": -5.9, "DD-r²SCAN": -5.7, "r²SCAN": -5.8}, "relaxation_volume_with_the_Fermi_level_at_the_conduction_band_Å3": {"HSE06": 1.1, "DD-r²SCAN": 1.3, "r²SCAN": 0.9}, "slopes_of_the_formation_energy": {"meV_per_%_of_biaxial_strain": {"(0 0 1)": {"HSE06": 142, "DD-r²SCAN": 139, "r²SCAN": 156}}, "meV_per_%_of_strain_under_uniaxial_stress": {"[1 0 0], [1 1 0]": {"HSE06": 4, "DD-r²SCAN": 1, "r²SCAN": 14}, "[0 1 0]": {"HSE06": 142, "DD-r²SCAN": 146, "r²SCAN": 139}}}}, {"charge": 0, "net_spin_μB": 0, "structure_in_HSE06": {"point_group_within_0.1_Å": "m", "in_words": "One N lies between the sites, with 3 N at 1.50 to 1.53 Å. A site of Al, which in the perfect crystal has 4 neighbours at a mean 1.89 Å, is empty, with 3 N at 1.64 to 1.65 Å and 1 N at 2.09 Å from its middle. The host's other largest moves are N by 0.33 Å.", "nearest_atoms_Å": ["N 0.38 0.22 0.15", "N -0.23 -0.13 1.48", "N 1.03 -0.93 -0.63", "N -0.29 1.35 -0.63", "N -2.11 -1.22 -0.76"]}, "Bader_charges_and_volumes_in_HSE06": "N -0.20 e and 7.7 Å³", "elastic_dipole_eV": {"HSE06": [-2.5, -10.0, -11.0, 3.2, 5.5, 6.5], "DD-r²SCAN": [-2.6, -10.3, -11.1, 3.3, 5.6, 6.7], "r²SCAN": [-1.7, -8.8, -9.8, 3.0, 5.3, 6.2]}, "relaxation_volume_Å3": {"HSE06": -6.1, "DD-r²SCAN": -6.0, "r²SCAN": -5.3}, "slopes_of_the_formation_energy": {"meV_per_%_of_biaxial_strain": {"(0 0 1)": {"HSE06": 61, "DD-r²SCAN": 65, "r²SCAN": 51}}, "meV_per_%_of_strain_under_uniaxial_stress": {"[1 0 0], [1 1 0]": {"HSE06": -27, "DD-r²SCAN": -26, "r²SCAN": -28}, "[0 1 0]": {"HSE06": 119, "DD-r²SCAN": 122, "r²SCAN": 110}}}}], "levels": [{"transition": "(+2/+1)", "above_the_valence_band_eV": {"HSE06": 1.3, "DD-r²SCAN": 1.67, "r²SCAN": 0.59}, "growth_of_its_distance_from_the_valence_band_meV_per_GPa": {"HSE06": 28, "DD-r²SCAN": 29, "r²SCAN": 22}, "growth_of_its_distance_from_the_conduction_band_meV_per_GPa": {"HSE06": 15, "DD-r²SCAN": 15, "r²SCAN": 20}}, {"transition": "(+1/0)", "above_the_valence_band_eV": {"HSE06": 2.22, "DD-r²SCAN": 2.73, "r²SCAN": 1.72}, "growth_of_its_distance_from_the_valence_band_meV_per_GPa": {"HSE06": -1, "DD-r²SCAN": -2, "r²SCAN": 3}, "growth_of_its_distance_from_the_conduction_band_meV_per_GPa": {"HSE06": 45, "DD-r²SCAN": 46, "r²SCAN": 39}}], "agreement_of_the_methods": "Each of the defect's volumes and slopes has 3 methods. Of the 16 that aren't close to zero, they agree on every sign, and their range is a median 12% of the largest size. They agree on the order of the charges' volumes.", "series_in_HSE06": {"hydrostatic_pressure": {"volume_change_%": [-1.5, 0.0, 1.5], "pressure_GPa": [3.27, 0.0, -3.08], "band_gap_eV": [5.761, 5.623, 5.485], "charge_+2": {"change_in_formation_energy_meV": [-212, 0, 202], "the_same_at_the_conduction_band_meV": [65, 0, -74], "mean_distance_from_N_to_its_4_nearest_N_Å": [1.534, 1.542, 1.549]}, "charge_+1": {"change_in_formation_energy_meV": [-125, 0, 110], "the_same_at_the_conduction_band_meV": [14, 0, -28], "mean_distance_from_N_to_its_3_nearest_N_Å": [1.452, 1.447, 1.445]}, "charge_0": {"change_in_formation_energy_meV": [-126, 0, 115], "mean_distance_from_N_to_its_3_nearest_N_Å": [1.514, 1.522, 1.53]}, "(+2/+1)_above_the_valence_band_eV": [1.391, 1.304, 1.212], "(+1/0)_above_the_valence_band_eV": [2.219, 2.221, 2.226]}, "biaxial_strain_on_(0 0 1)": {"strain_%": [-2.0, -1.0, 0.0, 1.0, 2.0], "stress_GPa": [-10.51, -5.05, 0.0, 4.65, 8.92], "volume_change_per_unit_strain": 1.42, "band_gap_eV": [6.014, 5.84, 5.623, 5.405, 5.189], "rise_of_the_valence_top_beyond_its_mean_slope_meV": [28, -2, 0, -4, -15], "charge_+2": {"change_in_formation_energy_meV": [-788, -416, 0, 379, 722], "the_same_at_the_conduction_band_meV": [-5, 19, 0, -56, -145], "mean_distance_from_N_to_its_4_nearest_N_Å": [1.529, 1.535, 1.542, 1.548, 1.555]}, "charge_+1": {"change_in_formation_energy_meV": [-332, -165, 0, 118, 193], "the_same_at_the_conduction_band_meV": [60, 52, 0, -100, -240], "mean_distance_from_N_to_its_3_nearest_N_Å": [1.472, 1.467, 1.447, 1.44, 1.437]}, "charge_0": {"change_in_formation_energy_meV": [-169, -73, 0, 49, 76], "mean_distance_from_N_to_its_3_nearest_N_Å": [1.511, 1.517, 1.522, 1.527, 1.533]}, "(+2/+1)_above_the_valence_band_eV": [1.76, 1.555, 1.304, 1.042, 0.776], "(+1/0)_above_the_valence_band_eV": [2.383, 2.313, 2.221, 2.152, 2.103]}, "uniaxial_stress_along_[1 0 0]_unless_another_is_named": {"strain_%": [-1.0, 0.0, 1.0], "stress_GPa": [-3.53, 0.0, 3.35], "volume_change_per_unit_strain": 0.51, "band_gap_eV": [5.698, 5.623, 5.544], "charge_+2": {"change_in_formation_energy_meV": [-146, 0, 137], "the_same_at_the_conduction_band_meV": [5, 0, -20], "mean_distance_from_N_to_its_4_nearest_N_Å": [1.54, 1.542, 1.544]}, "charge_+1": {"direction": ["[0 1 0]", null, "[1 0 0]"], "change_in_formation_energy_meV": [-145, 0, -2], "the_same_at_the_conduction_band_meV": [-70, 0, -81], "mean_distance_from_N_to_its_3_nearest_N_Å": [1.444, 1.447, 1.441]}, "charge_0": {"direction": ["[0 1 0]", null, "[1 0 0]"], "change_in_formation_energy_meV": [-122, 0, -31], "mean_distance_from_N_to_its_3_nearest_N_Å": [1.517, 1.522, 1.523]}, "(+2/+1)_above_the_valence_band_eV": [1.304, 1.304, 1.165], "(+1/0)_above_the_valence_band_eV": [2.244, 2.221, 2.192]}}, "run_times": ["HSE06 relaxation and search for lower states of the perfect supercell, in the DFT code (300 atoms): 30 s on one H100.", "HSE06 relaxation and search for lower states, in the DFT code, 3 runs (300 atoms): 29 to 32 s each on one H200.", "HSE06 relaxations and searches for lower states under strain of the perfect supercell, in the DFT code, 4 runs (300 atoms): 50 to 97 s each on one H200.", "HSE06 relaxations and searches for lower states under strain, in the DFT code, 2 runs (300 atoms): 191 to 193 s each on one H200.", "HSE06 relaxations and searches for lower states under strain, in the DFT code (300 atoms): 203 s on one H100.", "DD-r²SCAN relaxation and search for lower states of the perfect supercell, in the DFT code (300 atoms): 43 s on one H200.", "DD-r²SCAN relaxation and search for lower states, in the DFT code, 3 runs (300 atoms): 37 to 49 s each on one H200.", "r²SCAN relaxation and search for lower states of the perfect supercell, in the DFT code (300 atoms): 66 s on 16 vCPUs (AMD EPYC).", "r²SCAN relaxation and search for lower states, in the DFT code, 3 runs (300 atoms): 107 to 275 s each on 16 vCPUs (AMD EPYC)."]}